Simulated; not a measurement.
{"series": "Adsorption of the methylsilanes on AlN(0001), with NH₂ on three in four of the top Al atoms and NH₃ on the rest", "what_changes": "the number of methyl groups", "about": "These values are gathered from the members' own records, and the series may have further members that aren't given here. A pair of members is compared in the methods that have both. The methods disagree on it if two put it in opposite orders, each by more than any stated margin, and it's otherwise too close to tell if one is within that margin. Signs are counted likewise. A percentage is null where the mean size is within the margin. Agreement between methods doesn't show that they're right.", "quantities": [{"quantity": "adsorption energy, in eV", "methods_and_checks": ["Plane-wave PAW DFT, with one adsorbate in a periodic slab's cell. A learned potential proposed the poses, r²SCAN+rVV10 relaxed the best, and the other functionals took its lowest structure, which they relaxed again on metals and left as it was elsewhere, so another form may be lower in them. Each value is for the lowest structure found in which the adsorbate stays whole, counted from the clean slab and the free adsorbate, and is negative for binding. A member that reacted in every start, or in effect in its lowest structure, is missing. Reactions weren't searched for and no barrier was calculated, so a member with no remark on a lower product may be only metastable too. Members can also differ in their cell, as each one's coverage shows, and unlike surfaces in their slab's thickness and in how fully they're ended."], "members": [{"member": "SiH4", "note": "1.0 per nm²; no bond to the surface; its class is unchecked against measurements", "r²SCAN+rVV10": -0.23, "rev-vdW-DF2": -0.2, "RPBE-D3": -0.23, "HSE06-D3": -0.27, "ωB97M-V": -0.26}, {"member": "SiHMe3", "note": "1.0 per nm²; no bond to the surface; its class is unchecked against measurements", "r²SCAN+rVV10": -0.35, "rev-vdW-DF2": -0.31, "RPBE-D3": -0.4, "HSE06-D3": -0.39, "ωB97M-V": -0.41}, {"member": "SiMe4", "note": "1.0 per nm²; no bond to the surface; its class is unchecked against measurements", "r²SCAN+rVV10": -0.35, "rev-vdW-DF2": -0.31, "RPBE-D3": -0.42, "HSE06-D3": -0.4, "ωB97M-V": -0.41}], "agreement": {"margin": 0.05, "all methods": {"on_each_member's_sign": {"agree": 3, "disagree": 0}, "on_each_pair's_order": {"agree": 2, "disagree": 0, "too_close_to_tell": 1}}, "rev-vdW-DF2 against r²SCAN+rVV10": {"on_each_member's_sign": {"agree": 3, "disagree": 0}, "on_each_pair's_order": {"agree": 2, "disagree": 0, "too_close_to_tell": 1}, "mean_difference": 0.0367, "mean_absolute_difference_as_percent_of_the_mean_size": 11.8, "mean_absolute_difference_in_changes_between_members_as_percent_of_their_mean_size": 8.3}, "RPBE-D3 against r²SCAN+rVV10": {"on_each_member's_sign": {"agree": 3, "disagree": 0}, "on_each_pair's_order": {"agree": 2, "disagree": 0, "too_close_to_tell": 1}, "mean_difference": -0.04, "mean_absolute_difference_as_percent_of_the_mean_size": 12.9, "mean_absolute_difference_in_changes_between_members_as_percent_of_their_mean_size": 58.3}, "HSE06-D3 against r²SCAN+rVV10": {"on_each_member's_sign": {"agree": 3, "disagree": 0}, "on_each_pair's_order": {"agree": 2, "disagree": 0, "too_close_to_tell": 1}, "mean_difference": -0.0433, "mean_absolute_difference_as_percent_of_the_mean_size": 14.0, "mean_absolute_difference_in_changes_between_members_as_percent_of_their_mean_size": 8.3}, "ωB97M-V against r²SCAN+rVV10": {"on_each_member's_sign": {"agree": 3, "disagree": 0}, "on_each_pair's_order": {"agree": 2, "disagree": 0, "too_close_to_tell": 1}, "mean_difference": -0.05, "mean_absolute_difference_as_percent_of_the_mean_size": 16.1, "mean_absolute_difference_in_changes_between_members_as_percent_of_their_mean_size": 25.0}}}]}